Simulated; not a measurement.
{"property": "nucleation of a metal on a surface: a small cluster, flat against heaped", "metal": "Bi", "atoms": 5, "substrate": "Ru(0001), with a full layer of H in fcc hollows", "series": ["Bi clusters on Ru(0001), with a full layer of H in fcc hollows, by the number of atoms", "Clusters of 5 atoms on Ru(0001), with a full layer of H in fcc hollows, by the metal", "Clusters of 5 Bi atoms, by the substrate"], "slab": "The slab was cut from the bulk crystal, with 4 atomic layers. The lowest 2 are held at the bulk's places. Its cell has 80 atoms.", "method": "Plane-wave PAW DFT, with a dipole correction, a 3×3 k-mesh and 0.15 eV of Gaussian smearing, from which the energies are extrapolated to none. r²SCAN+rVV10 (cutoff 510 eV) chose the structures. RPBE (510 eV) and PBEsol (510 eV) relaxed those again wherever they give a value, with no wider search. All are on r²SCAN+rVV10's lattice. In the DFT code each final energy had a search for lower electronic states with collinear spins, which doesn't try every magnetic order. There is no spin–orbit, zero-point or thermal term, and no vibrations were calculated. The free atom is in each method's lowest state, which needn't be the real atom's.", "search": "The learned potentials PET-MAD-S v1.6.0 and PET-OMat-S v1.0.0 (with D3) and a third one relaxed 470 random, grown and altered starts, and any that split or came within 4.3 Å of its periodic image was dropped. r²SCAN+rVV10 at 450 eV on a 2×2 k-mesh shifted off Γ began to relax 25 of their low structures, and went on with 4, of which 3 had the full settings. A potential also chose some of the relaxations' steps, but every structure here ends on DFT's own forces (at most 0.06 eV/Å, or 0.08 in the other relaxed methods).", "definitions": "A cluster is heaped if an atom sits on top of others, or stands over 1.2 Å above one and clearly further from the slab, so an upright one counts. Any other is called flat, and can be tilted, puckered or even three-dimensional. Either may be a saddle. One under which a bond of the slab has parted counts apart, as reacted. Reactions, alloying and defects weren't searched for. But for their difference, the energies are of the lower of flat and heaped, and a positive binding is a gain.", "known_errors": "This method missed our own marks against measurements. In r²SCAN+rVV10, dimers' binding on metals had a median error of 47% (0.09 eV; always guessing the measured median gives 34%), too strong in 6 of 14, with the right sign in 10 of 11 changes over 0.1 eV. Lone atoms' binding, nearly all on metals, had a median error of 26% (0.53 eV; always guessing the measured median gives 15%), too strong in 21 of 26, with the right sign in 48 of 62 changes over 0.1 eV. Whether the flat cluster of six is the lower gave the observed wetting in 50 of 59 pairs, and wrongly said 'wets' in 9 and 'does not wet' in 0, while guessing that metals alone are wetted gets 50. No nitride, silica or passivated face was among these. A search of twice the effort from another seed, on 25 random pairs of this sort, ended over 0.1 eV lower for 8 of 129 structures and as much higher for 1 (by at most 1.2 eV, or 11% of that one's binding against free atoms). It found 6 forms that the first hadn't, and missed 3. With a denser mesh (and a metal one layer thicker) or a wider sheet, the binding per atom of 12 clusters of four against free atoms moved by at most 0.09 eV (2%). Heaped less flat moved by at most 0.11 eV (10% of its mean size), but for one case whose new search missed the lowest heap, by 2.0 eV.", "doubts": ["Some of these results are doubtful; see the notes after them."], "energies_eV": {"heaped less flat, for the whole cluster (positive if flat is lower)": {"r²SCAN+rVV10": 0.88, "RPBE": 0.28, "PBEsol": 0.82}, "binding per atom, against lone adatoms": {"r²SCAN+rVV10": -0.33, "RPBE": -0.34, "PBEsol": -0.31}, "binding of the last atom, against a lone adatom": {"r²SCAN+rVV10": -0.98, "RPBE": -0.96, "PBEsol": -1.0}, "binding per atom, against free atoms": {"r²SCAN+rVV10": 2.64, "RPBE": 1.94, "PBEsol": 3.07}, "binding against two clusters, of 3 and 2 atoms": {"r²SCAN+rVV10": -1.27, "RPBE": -1.23, "PBEsol": -1.24}}, "agreement_on_the_sign": {"heaped less flat, for the whole cluster (positive if flat is lower)": "all 3 methods agree", "binding per atom, against lone adatoms": "all 3 methods agree"}, "structures_in_r²SCAN+rVV10": {"surface_cell_ang": [[10.79, 0.0], [-5.39, 9.34]], "flat": {"shape": "planar", "raised_atoms": 0, "distances_between_neighbours_ang": [3.09, 3.22, 3.29, 3.31, 3.36, 3.46], "each_atom's_nearest_in_the_slab_ang": ["Ru 2.72, Ru 2.78, H 2.79, Ru 2.82, H 2.96, H 3.01", "H 2.67, H 2.69, Ru 2.71, Ru 2.71, Ru 2.83", "H 2.29, H 2.42", "Ru 2.71, Ru 2.78, H 2.79, Ru 2.85, H 2.93, H 3.03", "H 2.30, H 2.31"], "heights_over_the_clean_slab's_highest_atom_but_H_ang": [2.47, 2.39, 2.49, 2.47, 2.55], "largest_move_of_a_slab_atom_but_H_ang": 0.45, "bader_charge_e": 1.34, "atoms'_Hirshfeld_moments_muB": [0.0, 0.0, 0.0, 0.0, 0.0], "moment_of_the_cell_muB": 0.0, "work_function_eV": 3.77, "binding_within_the_cluster_lifted_off_and_frozen_eV": 5.89, "binding_of_that_frozen_cluster_to_the_slab_eV": 7.3, "distance_to_its_periodic_image_ang": 5.0, "atoms_from_its_middle_ang": ["Bi 1.71 0.70 -0.01", "Bi -0.01 3.58 -0.08", "Bi 1.56 -2.59 0.02", "Bi -1.75 0.76 0.00", "Bi -1.52 -2.45 0.08"], "nearest_slab_atoms_ang": ["H 2.91 -1.59 -1.55", "H -2.93 -1.58 -1.52", "H -1.41 -4.17 -1.46", "H 0.81 -4.52 -1.21", "H 1.38 5.43 -1.42", "H -1.40 5.43 -1.44", "Ru -2.77 1.50 -2.40", "Ru 1.36 3.87 -2.41", "Ru -1.38 3.87 -2.40", "Ru 2.75 1.50 -2.39", "Ru -0.01 1.52 -2.03", "H 4.12 0.76 -1.42", "H -4.14 0.76 -1.43", "Ru 2.70 -3.19 -2.49", "Ru 1.39 -0.87 -2.34", "Ru 0.00 -3.24 -2.27", "Ru -1.41 -0.85 -2.33", "Ru -2.72 -3.18 -2.44", "H -2.78 3.12 -1.40", "H 2.75 3.09 -1.41", "H -0.01 2.95 -3.29", "H 1.26 0.76 -3.26", "H -1.27 0.77 -3.26"]}, "heaped": {"shape": "three-dimensional", "raised_atoms": 1, "distances_between_neighbours_ang": [3.06, 3.07, 3.07, 3.24, 3.24, 3.57, 3.57, 3.86], "each_atom's_nearest_in_the_slab_ang": ["H 2.69, Ru 2.76, Ru 2.86, Ru 2.86, H 2.88, H 3.01", "H 2.68, H 2.68, Ru 2.79, Ru 2.79, Ru 2.82", "H 2.69, Ru 2.76, Ru 2.86, Ru 2.86, H 2.88, H 3.01", "Ru 4.11", "Ru 2.69, H 2.82, H 2.82, Ru 2.82, Ru 2.82"], "heights_over_the_clean_slab's_highest_atom_but_H_ang": [2.55, 2.49, 2.55, 4.74, 2.41], "largest_move_of_a_slab_atom_but_H_ang": 0.63, "bader_charge_e": 1.08, "atoms'_Hirshfeld_moments_muB": [0.0, 0.0, 0.0, 0.0, 0.0], "moment_of_the_cell_muB": 0.0, "work_function_eV": 4.02, "binding_within_the_cluster_lifted_off_and_frozen_eV": 7.72, "binding_of_that_frozen_cluster_to_the_slab_eV": 4.59, "distance_to_its_periodic_image_ang": 6.6, "atoms_from_its_middle_ang": ["Bi 1.93 -0.27 -0.40", "Bi 0.00 2.73 -0.46", "Bi -1.93 -0.27 -0.40", "Bi 0.00 0.67 1.79", "Bi 0.00 -2.87 -0.54"], "nearest_slab_atoms_ang": ["H 1.39 4.52 -1.90", "H -1.39 4.52 -1.90", "Ru 0.00 -4.13 -2.91", "H -4.13 -0.18 -1.93", "H 4.13 -0.18 -1.93", "Ru -2.75 0.61 -2.88", "Ru 2.75 0.61 -2.88", "Ru -1.38 2.95 -2.87", "Ru 1.38 2.95 -2.87", "Ru 0.00 0.61 -2.31", "H 1.35 -4.93 -1.92", "H -1.35 -4.93 -1.92", "Ru 1.39 -1.80 -2.75", "Ru -1.39 -1.80 -2.75", "H -2.77 -2.58 -1.89", "H 2.78 -2.58 -1.89", "H 2.77 2.20 -1.89", "H -2.77 2.20 -1.89", "H 0.00 1.95 -3.63", "H 1.19 -0.14 -3.59", "H -1.19 -0.13 -3.59", "H 0.00 -2.47 -3.82"]}}, "lone_adatom": {"binding_against_the_free_atom_eV": {"r²SCAN+rVV10": 2.97, "RPBE": 2.27, "PBEsol": 3.38}, "in_r²SCAN+rVV10": {"each_atom's_nearest_in_the_slab_ang": ["Ru 2.71, Ru 2.71, Ru 2.71, H 2.97, H 2.97, H 2.97"], "heights_over_the_clean_slab's_highest_atom_but_H_ang": [2.29], "largest_move_of_a_slab_atom_but_H_ang": 0.09, "bader_charge_e": 0.43, "atoms'_Hirshfeld_moments_muB": [0.0], "moment_of_the_cell_muB": 0.0, "work_function_eV": 4.58}}, "free_atom's_unpaired_electrons": {"r²SCAN+rVV10": 3.0, "RPBE": 3.0, "PBEsol": 3.0}, "clean_slab_in_r²SCAN+rVV10": {"work_function_eV": 5.06}, "other_runs": "Those of the lone adatom, the clean slab and the other references are in this pair's record of two atoms, and each smaller cluster's in its own.", "notes_on_the_results": {"doubts": ["The lone adatom has pushed an H beneath the metal's top layer. So a binding against lone adatoms counts that gain for every one of them, and doesn't say how atoms bind when they meet on the intact surface.", "With 5 Bi a learned potential gave a lower structure that came too near its periodic image, such as an endless chain, so a larger cell may hold a lower and longer shape."]}, "run_times": ["relaxations with a learned potential, and not DFT, 5 runs (85 atoms): 1 to 22 s each on one shared H100.", "search for a cluster's structures on the learned potential PET-MAD-S v1.6.0 (85 atoms): 550 s on 8 vCPUs (AMD EPYC).", "search for a cluster's structures on the learned potential PET-OMat-S v1.0.0 (85 atoms): 225 s on 8 vCPUs (Intel Xeon).", "r²SCAN+rVV10 points of a first look at a cluster, in the DFT code, 12 runs (85 atoms): 10 to 16 s each on one H100.", "r²SCAN+rVV10 points of a first look at a cluster (first steps chosen on PET-MAD-S v1.6.0, corrected to them), in the DFT code, 6 runs (85 atoms): 18 to 35 s each on one H100.", "r²SCAN+rVV10 points of a first look at a cluster (first steps chosen on PET-OMat-S v1.0.0, corrected to them), in the DFT code, 7 runs (85 atoms): 15 to 18 s each on one H100.", "r²SCAN+rVV10 points that relax a cluster (first steps chosen on PET-MAD-S v1.6.0, corrected to them), in the DFT code (85 atoms): 17 s on one H100.", "r²SCAN+rVV10 points that relax a cluster, with the search for lower states (first steps chosen on PET-MAD-S v1.6.0, corrected to them), in the DFT code (85 atoms): 58 s on one H100.", "r²SCAN+rVV10 points that relax a cluster, with the search for lower states (first steps chosen on PET-OMat-S v1.0.0, corrected to them), in the DFT code, 2 runs (85 atoms): 51 to 95 s each on one H100.", "RPBE points that relax a cluster, with the search for lower states (first steps chosen on PET-MAD-S v1.6.0, corrected to them), in the DFT code (85 atoms): 36 s on one H100.", "PBEsol points that relax a cluster, with the search for lower states (first steps chosen on PET-MAD-S v1.6.0, corrected to them), in the DFT code (85 atoms): 48 s on one H100.", "r²SCAN+rVV10 single points of a cluster lifted off its slab, with the search for lower states, in the DFT code, 2 runs (5 atoms): 14 to 19 s each on one H100.", "RPBE points that relax a cluster, with the search for lower states (first steps chosen on PET-OMat-S v1.0.0, corrected to them), in the DFT code (85 atoms): 33 s on one H100.", "PBEsol points that relax a cluster, with the search for lower states (first steps chosen on PET-OMat-S v1.0.0, corrected to them), in the DFT code (85 atoms): 31 s on one H100."]}